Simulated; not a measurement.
{"property": "cleavage with guests", "host": "GaN", "host_structure": "wurtzite", "plane": "(1 0 -1 0)", "guest": "H between sites", "coverage": "6.04 per nm², which is 1 in 1 of the plane's own cells", "series": ["The cleavage of wurtzite GaN on (1 0 -1 0), with guests between sites, 1 in 1 cell", "The cleavage of wurtzite GaN on (1 0 -1 0), with H between sites"], "definition": "The guests lie in an ordered sheet at the cut. The work of separation is the energy to part the crystal at a cut, per unit area, and so is the sum of the two new faces' energies. The rigid one moves the two sides apart with no atom relaxed, and the traction is its slope with the opening. The relaxed work's change for each guest is the guest's energy on the new face less that in the crystal, which is the segregation energy in Rice and Wang's theory of embrittlement. A negative one weakens the crystal. The number of guests is fixed, as in a fast fracture, and every cell is neutral. The relaxed work takes them from their lowest form in the crystal to their lowest on a face, and the rigid one parts the crystal as it has relaxed around them. The rigid values are those of one cut. The cut one layer further along, or one that leaves the guests on the other half, can be weaker. Other defects of the same atoms in the crystal, such as a guest on a host atom's site, with that atom pushed out, weren't searched, and may be lower. The z axis is the plane's normal, so a slab's upper face is (1 0 -1 0).", "method": "r²SCAN in VASP 6.6.1 (a patched build), on 16 sites that are 11.0 Å thick, in a cell of 3.19 × 5.19 Å, with about 12.5 Å of vacuum once they're apart. The learned potential PET-MAD ranked the plane's cuts, of which r²SCAN's lowest was taken, and searched the clean faces for a reconstruction in this cell. It then relaxed the guest from a grid over the faces and from just under them, and from the crystal's empty spheres and bonds near the cut, in 213 relaxations. r²SCAN relaxed the lowest forms, and every value and structure here is DFT's. In the crystal the plane's lattice was held, and the cell's lean and height relaxed on the coarser mesh, so the traction at no opening isn't quite zero. The search held that lean, so it may have missed a lower form that needs a slide. Moments were tried with the guest in the crystal and on a face. Proposed forms in which a layer peels off were left out, since in a metastable crystal they begin another phase. So were clean faces on which the search's heat or hard shakes had put an atom on another element's site, or sunk one metal below another, which takes diffusion. The slab's middle, with 4 of its atoms, was held as in the crystal. The rest was relaxed on 24 k-points, and the energy is on 64 k-points, with Gaussian smearing of 0.1 eV and, where its faces differ, a dipole correction. A relaxation had that only if the slab has a gap and its two vacuum levels differ by over 1 eV. The closed cell has the same points in the plane, and its cut was opened by lengthening its third vector, with fewer points along that as it opens. All values are from plane waves to 600 eV and the PAW datasets Ga_h, N_GW_new and H_GW. Stresses were corrected for the basis's Pulay stress. Moments, parallel on each face, were tried on the atoms that lose bonds, in the rigid cut and in any low slab with a gap under 0.6 eV. A magnetic state is given if it's over 4 meV lower, so where moments are just setting in, a traction can be too high by a few per cent of the peak. PBEsol and r²SCAN+rVV10 repeated the key energies, and the traction at r²SCAN's peak, as single points on its structures, strained to their own lattices, but for r²SCAN+rVV10, which is on r²SCAN's. HSE06 repeated the relaxed work on the unstrained structures and 15 k-points, with r²SCAN's change to the finer mesh added. The other functionals had the starting moments of r²SCAN's magnetic states, and tried no others. Bader's charges are from critic2. Neighbours are listed out to 2.38 Å, or to 1.22 times the nearest one's distance if that is more, and gaps are those on the k-mesh. There is no spin–orbit coupling, zero-point motion or temperature.", "known_errors": "Values of this sort haven't been checked against measurements. In a few tests, a finer k-mesh, a thicker slab or single points in a second code, our DFT code, moved a guest's change in the relaxed work by about 0.01 eV, or under 1% of its cell's work. A harder search of 9 random cases moved none by over 0.01 eV. Those forms are included, but a face, or a guest on a site, may have a lower one too. The changes in the rigid work and the traction depend far more on the guest's form, and on how it lies to the cut: with N in AlN, two equally low forms give the first as 0.0 and −1.0 eV. ", "change_in_the_relaxed_work_eV_per_guest": {"r2SCAN": -2.76, "PBEsol": -2.55, "r2SCAN+rVV10": -2.8, "HSE06": -2.83}, "agreement_on_that_change": "The methods agree on the sign. They span 0.28 eV, or 10% of their mean size.", "change_in_the_relaxed_work_percent": {"r2SCAN": -72.1, "PBEsol": -69.8, "r2SCAN+rVV10": -65.8, "HSE06": -76.4}, "change_in_the_rigid_work_eV_per_guest": {"r2SCAN": -3.2, "PBEsol": -2.98, "r2SCAN+rVV10": -3.25}, "change_in_the_peak_traction_percent": {"r2SCAN": -51.5, "PBEsol": -54.9, "r2SCAN+rVV10": -50.3}, "agreement_on_the_traction's_change": "The methods agree on the sign. They span 4.6 percentage points, or 9% of their mean size.", "relaxed_work_of_separation_J_per_m2": {"with_guests": {"r2SCAN": 1.035, "PBEsol": 1.072, "r2SCAN+rVV10": 1.409, "HSE06": 0.846}, "clean": {"r2SCAN": 3.71, "PBEsol": 3.55, "r2SCAN+rVV10": 4.12, "HSE06": 3.59}}, "peak_traction_GPa": {"with_guests": {"r2SCAN": 18.1, "PBEsol": 16.3, "r2SCAN+rVV10": 19.1}, "clean": {"r2SCAN": 37.3, "PBEsol": 36.1, "r2SCAN+rVV10": 38.5}}, "cut": {"bonds_broken_in_the_cell": "2 Ga–N of 1.95 Å", "outermost_atoms": "1 Ga + 1 N on both faces", "gap_between_its_atomic_planes_ang": 1.84}, "perfect_crystal_r2SCAN": {"space_group": "P6_3mc (186)", "conventional_cell_to_which_the_indices_refer": {"a_ang": 3.187, "c_ang": 5.192, "gamma": 120.0}, "gap_eV": 2.31, "atoms": [{"element": "Ga", "neighbours_ang": "4 N at 1.950", "bader_charge_e": 1.63}, {"element": "N", "neighbours_ang": "4 Ga at 1.950", "bader_charge_e": -1.63}]}, "guest_in_the_crystal_r2SCAN": {"distance_from_the_cut's_middle_ang": 0.45, "neighbours_ang": "1 N at 1.047, 1 Ga at 2.012, 2 Ga at 2.352", "bader_charge_e": 0.29, "moment_muB": 0.01, "expansion_along_the_normal_ang": 0.48, "slide_of_the_two_halves_past_each_other_ang": 0.74, "gap_eV": 0.0, "starts_on_the_coarser_mesh": [{"start": "one of the search's", "energy_eV": 0.21, "distance_from_the_cut's_middle_ang": 0.44, "neighbours_ang": "1 N at 1.045, 1 Ga at 2.012, 2 Ga at 2.358"}, {"start": "one of the search's", "energy_eV": 0.61, "distance_from_the_cut's_middle_ang": 0.32, "neighbours_ang": "1 N at 1.030, 1 Ga at 2.243, 1 Ga at 2.258, 1 N at 2.284, 2 Ga at 2.339"}, {"start": "one of the search's", "energy_eV": 0.21, "distance_from_the_cut's_middle_ang": 0.44, "neighbours_ang": "1 N at 1.047, 1 Ga at 2.003, 2 Ga at 2.361"}, {"start": "a trial of moments on every atom", "ended": "as the one given"}, {"start": "a trial of moments on every atom", "energy_eV": 0.0}, {"start": "the largest empty sphere, with a moment", "energy_eV": 0.74, "distance_from_the_cut's_middle_ang": 0.02, "neighbours_ang": "2 Ga at 2.018, 1 Ga at 2.061, 2 N at 2.182, 1 N at 2.197, 1 N at 2.388, 2 N at 2.403", "moment_muB": 0.31}, {"start": "a shake of the best", "energy_eV": 0.0}], "structure": {"cell_ang": [[3.187, 0.0, 0.0], [0.0, 5.192, 0.0], [0.0, -0.737, 11.519]], "atoms_ang": ["Ga 0.002 -0.478 1.340", "N 0.002 -2.416 1.127", "Ga 1.595 -3.060 2.069", "N 1.595 -4.999 2.219", "Ga 1.595 -0.473 4.029", "N 1.595 -2.426 3.960", "Ga 3.189 -3.065 4.912", "N 3.189 -5.018 4.919", "Ga 3.189 -0.471 6.734", "N 3.189 -2.428 6.789", "Ga 4.783 -3.069 7.738", "N 4.783 -5.017 7.618", "Ga 4.783 -0.480 9.418", "N 4.783 -2.405 9.635", "Ga 6.376 -3.041 10.613", "N 6.376 -4.926 10.184", "H 0.002 -0.195 11.125"]}}, "guest_on_a_face_r2SCAN": {"face": "upper", "height_over_the_host's_outermost_atom_ang": 0.79, "neighbours_ang": "1 N at 1.022", "bader_charge_e": 0.4, "moment_muB": 0.0, "work_function_eV": {"upper_face": 3.88, "lower_face": 4.17}, "moment_muB_per_cell": 0.99, "starts_on_the_coarser_mesh": [{"start": "one of the search's", "energy_eV": 0.17, "face": "upper", "height_over_the_host's_outermost_atom_ang": 0.79, "neighbours_ang": "1 N at 1.021"}, {"start": "a trial of moments", "ended": "as the one given"}, {"start": "a shake of the best", "energy_eV": 0.0}, {"start": "the parted crystal", "energy_eV": 0.02, "face": "upper", "height_over_the_host's_outermost_atom_ang": 0.76, "neighbours_ang": "1 N at 1.021", "moment_muB": 0.0}], "structure": {"cell_ang": [[3.187, 0.0, 0.0], [0.0, 5.192, 0.0], [0.0, 0.0, 21.7]], "atoms_ang": ["Ga 0.000 -0.169 6.521", "N 0.000 -1.966 6.278", "Ga 1.593 -2.587 7.077", "N 1.593 -4.539 7.155", "Ga 1.593 -0.035 9.054", "N 1.593 -1.976 9.017", "Ga 3.187 -2.597 9.930", "N 3.187 -4.552 9.930", "Ga 3.187 -0.001 11.771", "N 3.187 -1.956 11.771", "Ga 4.781 -2.590 12.699", "N 4.781 -4.547 12.690", "Ga 4.781 -0.013 14.515", "N 4.781 -1.948 14.538", "Ga 6.375 -2.530 15.557", "N 6.375 -4.519 15.396", "H 0.000 5.486 16.345"]}}, "clean_slab_r2SCAN": {"slab_gap_eV": 1.92, "ionisation_energy_of_the_highest_filled_level_which_may_be_a_surface_state_eV": 5.8, "largest_move_from_the_crystal's_sites_ang": 0.32}, "rigid_opening_with_guests_r2SCAN": {"columns": ["opening_ang", "energy_J_per_m2", "traction_GPa", "gap_eV", "largest_moment_muB"], "rows": ["0 | 0.0 | 0.09 | 0.0 | 0.17", "0.25 | 0.228 | 15.5 | 0.0 | 0.15", "0.45 | 0.569 | 18.1 | 0.0 | 0.13", "0.65 | 0.908 | 15.9 | 0.0 | 0.15", "0.9 | 1.245 | 10.7 | 0.0 | 0.16", "1.4 | 1.541 | 2.78 | 0.0 | 0.19", "2.2 | 1.637 | 0.62 | 0.0 | 0.23", "apart | 1.676 | – | 0.0 | 0.23"]}, "rigid_opening_clean_r2SCAN": {"columns": ["opening_ang", "energy_J_per_m2", "traction_GPa", "gap_eV"], "rows": ["0 | 0.0 | 0.08 | 2.31", "0.25 | 0.488 | 32.5 | 2.12", "0.45 | 1.2 | 37.3 | 1.92", "0.65 | 1.931 | 35.0 | 1.71", "0.9 | 2.727 | 28.5 | 1.45", "1.4 | 3.789 | 14.9 | 1.02", "2.2 | 4.478 | 4.56 | 0.71", "apart | 4.777 | – | 0.74"]}, "run_times": ["r²SCAN relaxation of the crystal, in VASP (4 atoms): 266 s on 16 vCPUs (AMD EPYC).", "a search of cuts and their faces on the learned potential PET-MAD (16 atoms): 116 s on 16 vCPUs (AMD EPYC).", "r²SCAN relaxation of a slab, in VASP, 5 runs (16 to 17 atoms): 219 to 2,141 s each on 16 vCPUs (AMD EPYC).", "r²SCAN relaxation of a slab, from a shake, in VASP, 2 runs (16 to 17 atoms): 682 to 1,609 s each on 16 vCPUs (AMD EPYC).", "a search of faces in a wider cell on the learned potential PET-MAD (16 atoms): 144 s on 16 vCPUs (Intel Xeon).", "a search of a guest's sites on the learned potential PET-MAD (16 atoms): 82 s on 16 vCPUs (Intel Xeon).", "r²SCAN single point of the closed cell, in VASP, 5 runs (16 to 17 atoms): 55 to 643 s each on 16 vCPUs (AMD EPYC, Intel Xeon).", "r²SCAN single point of a slab, in VASP, 7 runs (16 to 17 atoms): 93 to 1,847 s each on 16 vCPUs (AMD EPYC, Intel Xeon).", "r²SCAN single point of a partly opened cut, in VASP, 17 runs (16 to 17 atoms): 221 to 3,797 s each on 16 vCPUs (AMD EPYC, Intel Xeon).", "PBEsol relaxation of the crystal, in VASP (4 atoms): 34 s on 16 vCPUs (AMD EPYC).", "PBEsol single point of the closed cell, in VASP, 2 runs (16 to 17 atoms): 71 to 266 s each on 16 vCPUs (AMD EPYC).", "PBEsol single point of a slab, in VASP, 5 runs (16 to 17 atoms): 119 to 404 s each on 16 vCPUs (AMD EPYC, Intel Xeon).", "PBEsol single point of a partly opened cut, in VASP, 2 runs (16 to 17 atoms): 51 to 295 s each on 16 vCPUs (AMD EPYC, Intel Xeon).", "r²SCAN+rVV10 single point of the closed cell, in VASP, 2 runs (16 to 17 atoms): 189 to 730 s each on 16 vCPUs (AMD EPYC, Intel Xeon).", "r²SCAN+rVV10 single point of a slab, in VASP, 4 runs (16 to 17 atoms): 452 to 1,245 s each on 16 vCPUs (AMD EPYC, Intel Xeon).", "r²SCAN+rVV10 single point of a partly opened cut, in VASP, 2 runs (16 to 17 atoms): 341 to 995 s each on 16 vCPUs (AMD EPYC, Intel Xeon).", "HSE06 single point of the closed cell, in VASP, 2 runs (16 to 17 atoms): 412 to 1,597 s each on 32 vCPUs (AMD EPYC).", "HSE06 single point of a slab, in VASP, 2 runs (16 to 17 atoms): 532 to 1,791 s each on 32 vCPUs (AMD EPYC, Intel Xeon).", "a search of a guest's sites under the faces on the learned potential PET-MAD (16 atoms): 30 s on 16 vCPUs (AMD EPYC).", "r²SCAN trial of moments, in VASP, 2 runs (17 atoms): 589 to 1,282 s each on 16 vCPUs (AMD EPYC).", "a search of a guest's sites in the crystal on the learned potential PET-MAD (16 atoms): 56 s on 16 vCPUs (Intel Xeon).", "r²SCAN relaxation of the crystal with its guest, in VASP, 6 runs (17 atoms): 880 to 2,433 s each on 16 vCPUs (AMD EPYC).", "r²SCAN relaxation of the crystal with its guest, from a shake, in VASP (17 atoms): 1,694 s on 16 vCPUs (AMD EPYC)."]}